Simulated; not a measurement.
{"film": "amorphous Ga–Zn oxide (Ga:Zn = 2:1)", "defect": "an oxygen vacancy", "series": "Oxygen vacancies in amorphous Ga–Zn oxide (Ga:Zn = 2:1), from site to site", "method": "Plane-wave PAW DFT in our DFT code, at the one k-point (¼, ¼, ¼) and at the film's own fixed lattice. r²SCAN found the structures, with the middle of a smooth cutoff at 330 eV in the searches and then at 540 eV. HSE06, DD-PBE0 and HISS are single points at those structures, at 510 eV. DD-PBE0 has 1/ε∞ = 0.313 of exact exchange, by the film's calculated ε∞, and HISS is a double range-separated hybrid. An even number of electrons was relaxed without spin, and then tested for a lower magnetic state in r²SCAN, but in the hybrids only at saddles with a narrow gap. \"HSE06, relaxed\" is no single point, but has each structure converged again in HSE06. At each charge DFT relaxed starting structures about the site, and for a full shell that stayed there a learned potential proposed more. The lowest form at the site was taken, which needn't be the lowest in the cell. Where hops were searched, it then settled, step by step, into any lower minimum that it reaches with its electrons kept, either over less than 0.2 eV or, if that minimum is no hop away, by a way no higher than its lowest hop. Values are for the settled form unless they say otherwise. A vacancy lies at that O site of the perfect film which is left over when all O are matched to those by the least movement, so it can move while trapped electrons stay on some of the same metals. An ionised one often settles at another site, and its main level then includes that move. Annealing, which wasn't done, would let an ionised one find lower sites and the glass close up further about it, and so raise its levels. A hop moves an O or H by over 1.5 Å to another site, or changes what an H is bonded to. It keeps any trapped electrons at every minimum and saddle on its way, and in r²SCAN has a barrier back of at least 0.15 eV. Its barrier is r²SCAN's highest saddle over the start, with no zero-point energy or correction for images. Where it has several, those within 0.1 eV of that one were tested too, and some lower ones, as where its prefactor is large. Its rate adds the waiting time over any of them that lengthens the wait by a quarter or more in some method. An untested one may still be the slowest. A rate is along that one way, and counts no time in any minimum but the start. A hop's end may fall further. A single hop may be undone, so these aren't the activation energies of diffusion. Climbing-image nudged elastic bands (NEBs) ran towards the likeliest neighbouring minima. A saddle was sought at each hump, and any that converged was relaxed down both sides, until saddles, or NEBs with no hump, joined the two ends, or a few rounds had run. The lowest hops found are given, with each sort of end in turn. Rates are from harmonic transition-state theory with quantum modes and no thermal expansion, times Skodje and Truhlar's tunnelling factor for a parabolic barrier. A prefactor is one saddle's rate divided by exp(−barrier/kT), so it includes the zero-point energy, which the barrier leaves out. Every method's rate has r²SCAN's prefactor, in which any other mode within 15 cm⁻¹ of zero counts as 15. The modes are the whole cell's, at the lower cutoff. Structures and charges are r²SCAN's. In, Ga and Zn count as bonded to O within 2.65, 2.35 and 2.5 Å, and to H within 2.45, 2.2 and 2.25. A bond to O is broken or made if it passes that by 0.15 Å on both sides. Coordinates are in Å from the O, the vacant site, the H or the middle of two H.", "film's_making": "The film is modelled by 8 cubic, periodic and stoichiometric cells of 168 atoms, with no surface and no hydrogen of their own. A learned potential cooled each from a melt, at 10 K/ps from 1,900 to 700 K, at no pressure. r²SCAN relaxed the cells to zero pressure, though a cube keeps a shear stress of about 1 GPa, and aged them: it put a vacancy (neutral, and +2) or a proton at each O, or a hydride beside each metal atom, relaxed, undid that and relaxed again, and kept any form that was over 0.04 eV lower with no O–O or metal–metal bond. A wider search can still find lower ones. A sputtered or ALD film isn't made so, and its structure may differ.", "known_errors": "At 34 sites r²SCAN's search was repeated with twice the effort and another seed. Of their 50 lowest barriers, 37 stayed within 0.05 eV. The rest moved by a median of 24%, and three several-fold, mostly as the defect began in another form. At the full cutoff and with opposite finite differences, 12 hops' r²SCAN prefactors moved by 0.08 of a decade (root mean square; 20%), but the harmonic approximation itself wasn't tested. Converged again in cells eight times as large, in r²SCAN at the lower cutoff, 61 barriers moved by 0.10 eV (root mean square; 12% of their mean), and most where the defect rearranges the film widely. Nine more had saddles whose filled level lay over r²SCAN's conduction edge or within 0.3 eV of it, and at least four of those ionised. Even with their electrons kept at the defect, the nine fell by 25% on average (17% in HSE06 at those structures), and two by over 75%. At the same structures, 31 r²SCAN barriers differed in VASP by 0.05 eV (root mean square; 6%). Against the RPA at the same structures, 36 barriers of defects with H were on average 12% lower in r²SCAN, and 7 to 8% in HSE06 and DD-PBE0, while HISS's scattered by 12%. For 24 of bare vacancies, the root mean square difference was 5% in HSE06 and DD-PBE0, 10% in r²SCAN and 14% in HISS. ", "lab_check": "We found no measured barrier or rate that is known to be this defect's, so these values are unchecked. Models of films' anneals and transistors' drift that were built on like calculations have missed their tests against measurements.", "cell": {"atoms": "Ga48 Zn24 O96", "side_Å": 12.79, "film's_density_g/cm³": 5.08}, "site": "cell 5, site 164 (Ga2Zn), an O that was chosen at random, apart from its cell's others", "charges": [{"charge": "+2", "start": {"vacant_O_site_in_the_perfect_film": {"its_metals_(and_how_many_O_each_has)": "Ga at 1.82 Å (4 O), Ga at 1.84 Å (4 O), Zn at 1.95 Å (5 O)", "Bader_charge_e": -1.32, "electron's_potential_energy_over_the_mean_at_O_eV": -0.01}}, "search": "12 relaxations at neighbouring places, 24 NEBs and 33 saddles", "hops": [{"hop": "the vacancy moves", "saddles_on_the_way": 1, "film's_change": {"furthest_move": "O by 2.12 Å", "move_over_0.5_Å": "4 O and 1 Ga", "bonds_broken": "3 Ga–O", "bonds_made": "1 Ga–O and 3 Zn–O"}, "saddle": {"its_unstable_mode_moves_most": "O", "moving_O's_metals": "Ga at 1.78 Å (4 O), Zn at 1.99 Å (5 O), Zn at 2.37 Å (5 O)", "atoms_within_3.5_Å_of_the_moving_O_xyz": "O 0.00 0.00 0.00; Ga 0.12 -1.68 0.56; Zn -0.48 1.63 1.03; Zn 1.71 -0.53 -1.55; O 1.42 -2.28 -0.62; O -1.44 2.32 -0.56; O 1.49 1.98 1.30; Ga 2.46 0.42 1.32; O 0.83 -1.34 2.38; O 1.37 1.24 -2.23; Ga -2.60 1.04 -1.14; O -1.49 0.77 2.63; O -1.34 -2.80 0.38; O 3.17 0.68 -0.46", "imaginary_wavenumber_cm⁻¹": 140}, "end": {"metals_about_the_emptied_site": "Ga3Zn"}, "end_over_the_start_eV": {"r²SCAN": -0.69, "HSE06": -0.61, "DD-PBE0": -0.57, "HISS": -0.51, "HSE06, relaxed": -0.62}, "barrier_eV": {"r²SCAN": 0.71, "HSE06": 0.79, "DD-PBE0": 0.87, "HISS": 1.02, "HSE06, relaxed": 0.78}, "barrier's_range_across_methods": {"eV": 0.31, "percent_of_their_mean": 38}, "zero-point_change_eV": -0.06, "rates": {"100 °C": {"prefactor_THz": 23.0, "log10_of_the_rate_per_second": {"r²SCAN": 3.8, "HSE06": 2.7, "DD-PBE0": 1.6, "HISS": -0.4, "HSE06, relaxed": 2.8}, "range_in_decades": 4.2}, "250 °C": {"prefactor_THz": 17.0, "log10_of_the_rate_per_second": {"r²SCAN": 6.4, "HSE06": 5.6, "DD-PBE0": 4.9, "HISS": 3.4, "HSE06, relaxed": 5.7}, "range_in_decades": 3.0}, "400 °C": {"prefactor_THz": 15.0, "log10_of_the_rate_per_second": {"r²SCAN": 7.9, "HSE06": 7.3, "DD-PBE0": 6.7, "HISS": 5.5, "HSE06, relaxed": 7.3}, "range_in_decades": 2.4}}}, {"hop": "the vacancy moves", "saddles_on_the_way": 1, "film's_change": {"furthest_move": "O by 1.86 Å", "move_over_0.5_Å": "2 O, 1 Zn and 1 Ga", "bonds_broken": "1 Ga–O and 1 Zn–O", "bonds_made": "1 Ga–O and 2 Zn–O"}, "saddle": {"its_unstable_mode_moves_most": "O", "moving_O's_metals": "Ga at 1.79 Å (4 O), Zn at 1.83 Å (4 O)", "atoms_within_3.5_Å_of_the_moving_O_xyz": "O 0.00 0.00 0.00; Ga 1.64 0.01 0.72; Zn -1.69 -0.36 0.61; Ga -1.15 2.22 -1.08; Zn -0.17 -2.22 -1.69; O -2.46 0.63 -1.18; O -0.31 -0.69 -2.84; O 2.14 1.72 1.08; O 2.81 -0.79 -0.48; O 1.98 -0.39 2.56; O -2.80 1.01 1.65; O -0.16 2.08 2.74; Zn 0.80 3.11 1.28; Ga -1.80 0.34 -2.95", "imaginary_wavenumber_cm⁻¹": 152}, "end": {"metals_about_the_emptied_site": "GaZn3"}, "end_over_the_start_eV": {"r²SCAN": 0.05, "HSE06": 0.12, "DD-PBE0": 0.19, "HISS": 0.27, "HSE06, relaxed": 0.12}, "barrier_eV": {"r²SCAN": 0.77, "HSE06": 0.81, "DD-PBE0": 0.86, "HISS": 0.92, "HSE06, relaxed": 0.81}, "barrier's_range_across_methods": {"eV": 0.14, "percent_of_their_mean": 17}, "zero-point_change_eV": -0.03, "rates": {"100 °C": {"prefactor_THz": 10.0, "log10_of_the_rate_per_second": {"r²SCAN": 2.6, "HSE06": 2.0, "DD-PBE0": 1.4, "HISS": 0.6, "HSE06, relaxed": 2.0}, "range_in_decades": 2.0}, "250 °C": {"prefactor_THz": 9.3, "log10_of_the_rate_per_second": {"r²SCAN": 5.5, "HSE06": 5.1, "DD-PBE0": 4.7, "HISS": 4.1, "HSE06, relaxed": 5.1}, "range_in_decades": 1.4}, "400 °C": {"prefactor_THz": 9.0, "log10_of_the_rate_per_second": {"r²SCAN": 7.2, "HSE06": 6.9, "DD-PBE0": 6.5, "HISS": 6.1, "HSE06, relaxed": 6.9}, "range_in_decades": 1.1}}}, {"hop": "the vacancy moves", "saddles_on_the_way": 1, "film's_change": {"furthest_move": "O by 1.89 Å", "move_over_0.5_Å": "4 O and 3 Ga", "bonds_broken": "5 Ga–O", "bonds_made": "2 Ga–O and 2 Zn–O"}, "saddle": {"its_unstable_mode_moves_most": "O", "moving_O's_metals": "Ga at 1.85 Å (4 O), Zn at 1.94 Å (4 O), Ga at 1.96 Å (4 O)", "atoms_within_3.5_Å_of_the_moving_O_xyz": "O 0.00 0.00 0.00; Ga -0.01 1.84 -0.16; Zn -0.38 -1.08 1.56; Ga 0.03 -0.25 -1.94; O 0.00 1.60 -1.99; O 1.47 -1.35 -1.78; Ga 2.51 -0.80 0.76; O 1.35 -2.11 1.18; O -1.60 2.33 0.64; O -1.35 0.37 2.64; Ga -2.67 1.06 1.49; O 1.20 3.05 0.46; O -1.90 -2.29 1.58; Zn 1.11 -3.11 -0.71; O 3.03 0.71 1.56", "imaginary_wavenumber_cm⁻¹": 89}, "end": {"metals_about_the_emptied_site": "Ga2Zn2"}, "end_over_the_start_eV": {"r²SCAN": 0.71, "HSE06": 0.79, "DD-PBE0": 0.92, "HISS": 1.11, "HSE06, relaxed": 0.78}, "barrier_eV": {"r²SCAN": 0.99, "HSE06": 1.07, "DD-PBE0": 1.2, "HISS": 1.38, "HSE06, relaxed": 1.08}, "barrier's_range_across_methods": {"eV": 0.39, "percent_of_their_mean": 34}, "zero-point_change_eV": -0.08, "rates": {"100 °C": {"prefactor_THz": 39.0, "log10_of_the_rate_per_second": {"r²SCAN": 0.3, "HSE06": -0.9, "DD-PBE0": -2.5, "HISS": -5.0, "HSE06, relaxed": -0.9}, "range_in_decades": 5.3}, "250 °C": {"prefactor_THz": 27.0, "log10_of_the_rate_per_second": {"r²SCAN": 3.9, "HSE06": 3.1, "DD-PBE0": 1.9, "HISS": 0.2, "HSE06, relaxed": 3.1}, "range_in_decades": 3.8}, "400 °C": {"prefactor_THz": 23.0, "log10_of_the_rate_per_second": {"r²SCAN": 6.0, "HSE06": 5.3, "DD-PBE0": 4.4, "HISS": 3.1, "HSE06, relaxed": 5.3}, "range_in_decades": 2.9}}}]}, {"charge": "0", "start": {"vacant_O_site_in_the_perfect_film": {"its_metals_(and_how_many_O_each_has)": "Ga at 1.82 Å (4 O), Ga at 1.84 Å (4 O), Zn at 1.95 Å (5 O)", "Bader_charge_e": -1.32, "electron's_potential_energy_over_the_mean_at_O_eV": -0.01}, "trapped_electrons": {"of_the_highest_filled_level": "Ga with 3 O has 19% (and gains 0.62 e), Ga with 3 O has 17% (and gains 0.59 e)", "closest_of_those_metals": "Ga–Ga at 2.65 Å, against 3.50 in the perfect film"}}, "search": "13 relaxations at neighbouring places, 10 NEBs and 12 saddles", "ionising": "It can give electrons to the conduction band. In r²SCAN the lowest such way found has its top 1.15 eV over the start. That is only an upper bound, and has no rate, since the band lies well over its true edge at this k-point. That way is lower than any hop that was found at this charge, so in r²SCAN it would probably ionise first.", "hops": [{"hop": "the vacancy moves", "saddles_on_the_way": 1, "film's_change": {"furthest_move": "O by 3.95 Å", "move_over_0.5_Å": "1 O, 1 Ga and 1 Zn", "bonds_broken": "2 Ga–O and 2 Zn–O", "bonds_made": "3 Ga–O and 1 Zn–O"}, "saddle": {"its_unstable_mode_moves_most": "O", "moving_O's_metals": "Ga at 1.92 Å (4 O), Ga at 2.04 Å (4 O), Zn at 2.05 Å (4 O)", "atoms_within_3.5_Å_of_the_moving_O_xyz": "O 0.00 0.00 0.00; Ga -0.11 -1.23 1.47; Ga -1.83 0.77 0.47; Zn 1.94 -0.62 -0.25; Ga 0.95 1.15 -2.00; O 1.46 -2.13 0.96; O -1.13 2.35 1.14; O 0.46 -0.06 2.94; O -2.65 0.67 -1.20; O -0.35 2.44 -1.68; O -1.85 -2.16 -1.14; O 3.03 0.56 1.01; O -1.27 -2.68 1.83; Zn -0.65 1.78 2.94", "imaginary_wavenumber_cm⁻¹": 235}, "end": {"trapped_electrons": {"of_the_highest_filled_level": "Ga with 3 O has 24% (and gains 0.71 e), Zn with 3 O has 24% (and gains 0.47 e)", "closest_of_those_metals": "Ga–Zn at 2.43 Å, against 3.20 in the perfect film"}, "metals_about_the_emptied_site": "Ga2Zn"}, "end_over_the_start_eV": {"r²SCAN": -0.25, "HSE06": -0.21, "DD-PBE0": -0.24, "HISS": -0.31, "HSE06, relaxed": -0.21}, "barrier_eV": {"r²SCAN": 2.05, "HSE06": 2.3, "DD-PBE0": 2.48, "HISS": 2.63, "HSE06, relaxed": 2.31}, "barrier's_range_across_methods": {"eV": 0.59, "percent_of_their_mean": 25}, "zero-point_change_eV": -0.07, "rates": {"100 °C": {"prefactor_THz": 260.0, "log10_of_the_rate_per_second": {"r²SCAN": -13.2, "HSE06": -16.7, "DD-PBE0": -19.0, "HISS": -21.1, "HSE06, relaxed": -16.8}, "range_in_decades": 7.9}, "250 °C": {"prefactor_THz": 210.0, "log10_of_the_rate_per_second": {"r²SCAN": -5.4, "HSE06": -7.9, "DD-PBE0": -9.5, "HISS": -11.0, "HSE06, relaxed": -8.0}, "range_in_decades": 5.6}, "400 °C": {"prefactor_THz": 190.0, "log10_of_the_rate_per_second": {"r²SCAN": -1.0, "HSE06": -3.0, "DD-PBE0": -4.3, "HISS": -5.4, "HSE06, relaxed": -3.0}, "range_in_decades": 4.4}}, "notes": ["At the saddle, in HSE06, DD-PBE0 and HISS, two electrons are unpaired, though the structure was found without spin."]}]}], "note_on_the_runs": "A run of rough relaxations has up to four, with the time of all and the steps of the longest.", "run_times": ["rough r²SCAN relaxations of a search, in our DFT code, 7 runs (167 atoms): 57 to 1,476 s each on 4 vCPUs (AMD EPYC, Intel Xeon).", "rough r²SCAN bands, with their saddles and descents, in our DFT code, 34 runs (167 atoms): 308 to 4,380 s each on 4 vCPUs (AMD EPYC, Intel Xeon).", "r²SCAN saddle search and single point, in our DFT code, 5 runs (167 atoms): 161 to 1,236 s each on 8 vCPUs (AMD EPYC, Intel Xeon).", "single points in HSE06, DD-PBE0, HISS, with the search for lower states, in our DFT code, 8 runs (167 atoms): 39 to 293 s each on one H100.", "HSE06 saddle search and single point, in our DFT code, 4 runs (167 atoms): 26 to 36 s each on one H100.", "r²SCAN relaxation and single point, in our DFT code, 4 runs (167 atoms): 158 to 504 s each on 8 vCPUs (AMD EPYC, Intel Xeon).", "HSE06 relaxation and single point, in our DFT code, 4 runs (167 atoms): 21 to 24 s each on one H100.", "the whole cell's rough r²SCAN force constants, by finite differences, in our DFT code, 6 runs (167 atoms): 161 to 208 s each on one H100."]}